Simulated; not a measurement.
{"subject": "Diffusion of B as an interstitial along the coincidence interface of tetragonal MoSi2(110) with N-terminated TiN(111)", "series": ["Interstitials diffusing along the coincidence interface of tetragonal MoSi2(110) with N-terminated TiN(111), in which the moving element changes", "Diffusion of B as an interstitial along interfaces of MoSi2 (C11b), in which the liner or cap changes"], "method": "Plane-wave PAW r²SCAN, at a cutoff of 510 eV, with no spin–orbit coupling, zero-point energy, tunnelling or entropy. The periodic cell has 141 sites and one defect, 9.0 Å from its images. Its size is fixed, as are the atoms at its second interface, 14.2 Å away through the MoSi2 and 9.4 Å on the other side. The perfect crystal's cell has 81 sites, and meshes that are about as dense. The perfect crystal's lowest form was also relaxed in r²SCAN in a cell of 432 sites. That changes its lowest energy by -0.38 eV in r²SCAN, -0.33 eV in PBEsol and -0.31 eV in RPBE, and the segregation energies count from there. The perfect crystal's barriers are still the smaller cell's. A learned potential proposed the defect's forms and the hops between them, some of several atoms at once, from 4.5 Å into the MoSi2, where heights are negative, to 1.0 Å beyond the interface. The guest wasn't tried on the sites of the TiN or inside that, where it may lie lower. An optimiser of ours then relaxed on r²SCAN's forces the forms that might be lowest, and the forms and saddles of the lowest routes, aiming at 0.03 eV/Å, on 6 k-points and with a Gaussian smearing of 0.25 eV. Those runs had no spin. For some lesser hop it found only a path that stays under the route's top, and no saddle. Hops in which atoms pass from site to site in a ring round the cell, or that take an antisite about half its width from the rest of the defect, were left out. Each relaxed hop was traced from end to end, in steps that move no atom by more than about 1 Å, so a short one may have no points but its ends and its top. No frequencies were calculated. Each energy is a single point on 35 k-points, with a search for lower electronic states, extrapolated from a smearing of 0.15 eV. There the program solves a few k-points and interpolates to the rest, and the search's trials take a coarser mesh. The other methods are such single points on r²SCAN's deciding structures, on 35 k-points, scaled to their own volume of MoSi2: PBEsol (480 eV, lengths × 0.9978) and RPBE (480 eV, lengths × 1.0101). Lengths, charges and moments are r²SCAN's. A route is a chain of hops that carries B on without end, at least partly along the named direction, and its migration barrier is its highest point over that defect's lowest form. Each migration barrier counts from the lowest state in its own cell, so where the interface binds the mover it can have a higher one than the crystal and still carry more.", "known_errors": "In random cases without a gap, a second search, twice as hard and on another potential, changed the easiest direction's value by 0.03 eV on average (2% of the mean value), and by over 0.1 eV in 4 of 32, and the other direction's by 0.02 eV on average (1% of the mean value), and by over 0.1 eV in 3 of 32. In tests, mostly of metals' grain boundaries, a new search in a cell of about twice the area changed the easiest direction's value by 0.15 eV on average (8% of the mean value), and by over 0.1 eV in 7 of 12, and the other direction's by 0.13 eV on average (6% of the mean value), and by over 0.1 eV in 3 of 11. One ordered boundary or interface at 0 K isn't a real one, which is more disordered and has many routes. In MoSi2 and WSi2 a defect's energy can converge slowly with the cell's size. So a weak binding's sign may differ at a lower coverage. ", "lab_check": "This sort missed its lab check, of activation energies along wires' interfaces. Differences between liners or caps were off by 0.39 eV, or 128% of their measured size. Real liners and caps are often amorphous, and ours are crystals.", "clean_interface": {"method": "r²SCAN", "surface_cells_of_wire_and_partner": [4, 9], "angle_between_their_shortest_lattice_vectors_deg": 0.1, "wire_strain_percent": 0, "partner_principal_strains_percent": [0.9, 0.6], "wire_thickness_A": 14.2, "partner_thickness_A": 9.4, "wire_atoms_in_a_full_layer": 12, "wire_atoms_added_at_the_interface": 6, "wires_outer_layers": [{"atoms": 6, "spacing_from_the_partners_first_layer_A": 0.97}, {"atoms": 12, "spacing_from_the_partners_first_layer_A": 3.25}], "pairs_across_the_interface": {"Mo-N": {"shortest_A": 2.11, "within_2.7_A": {"pairs_per_nm2": 8.5, "mean_A": 2.15}}, "Mo-Ti": {"shortest_A": 2.66, "within_3.77_A": {"pairs_per_nm2": 8.5, "mean_A": 2.81}}, "Si-N": {"shortest_A": 1.81, "within_2.18_A": {"pairs_per_nm2": 16.9, "mean_A": 1.86}}, "Si-Ti": {"shortest_A": 2.41, "within_3.25_A": {"pairs_per_nm2": 14.1, "mean_A": 2.8}}}, "work_of_separation_J_m2": 3.15, "parted_face": "The faces keep the interface's own arrangement or number of atoms, so they aren't both perfect.", "work_of_adhesion_against_a_perfect_face_J_m2": 2.27, "work_of_parting_one_layer_within_the_wire_J_m2": 4.23, "found_by": "learned potentials' searches over translations and the number of the wire's formula units, with the lowest forms relaxed in r²SCAN. The orientation and termination were chosen, and the interface was kept sharp."}, "doubts": ["Some of these results are doubtful; see the notes after them."], "in_the_perfect_crystal": [{"defect": "B as an interstitial", "searched": {"PET-MAD": {"starts": 30, "forms": 3, "paths": 15}, "r²SCAN": {"forms": 2, "paths": 1, "further_tops_looked_at": 1}}, "forms": [{"form": "A", "B": {"neighbours_A": {"Si": [1.99, 1.99, 1.99, 1.99], "Mo": [2.48, 2.49, 2.49, 2.49]}, "next_atom_beyond_those_A": 3.63, "Voronoi_volume_A3": 8.9, "Bader_charge_e": -2.36}, "over_the_lowest_form_eV": {"r²SCAN": 0.0}}, {"form": "B", "B": {"neighbours_A": {"Mo": [1.91, 1.91], "Si": [2.11, 2.11, 2.11, 2.11]}, "next_atom_beyond_those_A": 3.11, "Voronoi_volume_A3": 8.6, "Bader_charge_e": -1.7}, "over_the_lowest_form_eV": {"r²SCAN": 1.64}}], "main_hops": [{"hop": 1, "between_forms": ["A", "B"], "atoms_that_move_A": [["B", 1.95]], "B_at_the_top": {"neighbours_A": {"Si": [1.96, 1.96, 2.49, 2.5, 2.53, 2.54], "Mo": [2.02, 2.02]}, "next_atom_beyond_those_A": 3.51, "Voronoi_volume_A3": 9.0, "Bader_charge_e": -1.57}, "top_over_its_two_ends_eV": {"r²SCAN": [2.15, 0.51]}, "top_over_the_lowest_form_eV": {"r²SCAN": 2.15}}], "lowest_route_in_any_direction": {"hops_in_a_repeat": 4, "repeat_A": 7.82, "highest_hop": 1, "migration_barrier_eV": {"r²SCAN": 2.15, "PBEsol": 1.95, "RPBE": 1.8}}}], "at_the_interface": [{"defect": "B as an interstitial", "searched": {"PET-MAD": {"starts": 184, "forms": 69, "paths": 613}, "r²SCAN": {"forms": 14, "paths": 12, "further_tops_looked_at": 6}}, "forms": [{"form": "A", "B": {"height_A": -0.22, "neighbours_A": {"N": [1.42]}, "next_atom_beyond_those_A": 2.16, "Voronoi_volume_A3": 11.9, "Bader_charge_e": 0.37}, "atoms_between_sites": ["B", "Si"], "host_atoms_well_off_their_sites": 1, "over_the_lowest_form_eV": {"r²SCAN": 0.0}}, {"form": "B", "B": {"height_A": -0.77, "neighbours_A": {"Si": [1.98, 2.0], "Mo": [2.27, 2.27]}, "next_atom_beyond_those_A": 2.6, "Voronoi_volume_A3": 12.1, "Bader_charge_e": -1.4}, "over_the_lowest_form_eV": {"r²SCAN": 1.22}}, {"form": "C", "B": {"height_A": -0.04, "neighbours_A": {"N": [1.4]}, "next_atom_beyond_those_A": 2.08, "Voronoi_volume_A3": 11.4, "Bader_charge_e": 0.37}, "over_the_lowest_form_eV": {"r²SCAN": 1.28}}, {"form": "D", "B": {"height_A": -0.46, "neighbours_A": {"N": [1.55]}, "next_atom_beyond_those_A": 2.03, "Voronoi_volume_A3": 10.7, "Bader_charge_e": -0.34}, "atoms_between_sites": ["B", "Si"], "over_the_lowest_form_eV": {"r²SCAN": 1.34}}, {"form": "E", "B": {"height_A": -0.26, "neighbours_A": {"N": [1.54]}, "next_atom_beyond_those_A": 2.09, "Voronoi_volume_A3": 10.9, "Bader_charge_e": -0.02}, "over_the_lowest_form_eV": {"r²SCAN": 1.44}}, {"form": "F", "B": {"height_A": -0.09, "neighbours_A": {"N": [1.53]}, "next_atom_beyond_those_A": 2.03, "Voronoi_volume_A3": 10.5, "Bader_charge_e": -0.19}, "atoms_between_sites": ["B", "Si"], "host_atoms_well_off_their_sites": 1, "over_the_lowest_form_eV": {"r²SCAN": 1.5}}, {"form": "G", "B": {"height_A": 0.02, "neighbours_A": {"N": [1.39]}, "next_atom_beyond_those_A": 2.1, "Voronoi_volume_A3": 12.0}, "atoms_between_sites": ["B", "Si"], "host_atoms_well_off_their_sites": 1, "over_the_lowest_form_eV": {"r²SCAN": 1.79}}], "main_hops": [{"hop": 1, "between_forms": ["D", "F"], "atoms_that_move_A": [["B", 0.9]], "B_at_the_top": {"height_A": -0.23, "neighbours_A": {"N": [1.5]}, "next_atom_beyond_those_A": 2.02, "Voronoi_volume_A3": 10.8, "Bader_charge_e": -0.13}, "top_over_its_two_ends_eV": {"r²SCAN": [0.19, 0.04]}, "top_over_the_lowest_form_eV": {"r²SCAN": 1.54}}, {"hop": 2, "between_forms": ["E", "B"], "atoms_that_move_A": [["B", 1.05]], "B_at_the_top": {"height_A": -0.44, "neighbours_A": {"N": [1.99], "Si": [2.05, 2.19], "Mo": [2.12]}, "next_atom_beyond_those_A": 2.44, "Voronoi_volume_A3": 11.5, "Bader_charge_e": -0.77}, "top_over_its_two_ends_eV": {"r²SCAN": [0.24, 0.46]}, "top_over_the_lowest_form_eV": {"r²SCAN": 1.68}}, {"hop": 3, "between_forms": ["C", "G"], "atoms_that_move_A": [["Si", 1.24]], "Si_at_the_top": {"height_A": -0.23, "neighbours_A": {"N": [1.75]}, "next_atom_beyond_those_A": 2.11, "Voronoi_volume_A3": 11.3, "Bader_charge_e": 0.94}, "top_over_its_two_ends_eV": {"r²SCAN": [0.81, 0.3]}, "top_over_the_lowest_form_eV": {"r²SCAN": 2.09}}, {"hop": 4, "between_forms": ["G", "F"], "atoms_that_move_A": [["B", 2.21], ["Si", 1.24]], "B_at_the_top": {"height_A": 0.1, "neighbours_A": {"N": [1.41]}, "next_atom_beyond_those_A": 1.99, "Voronoi_volume_A3": 11.7, "Bader_charge_e": -0.02}, "top_over_its_two_ends_eV": {"r²SCAN": [0.67, 0.96]}, "top_over_the_lowest_form_eV": {"r²SCAN": 2.46}}], "lowest_route_along_[-111]": {"hops_in_a_repeat": 10, "repeat_A": {"[-111]": 4.54, "the normal to [-111]": 7.84}, "highest_hop": 4, "migration_barrier_eV": {"r²SCAN": 2.46, "PBEsol": 2.59, "RPBE": 2.24}}, "lowest_route_along_the_normal_to_[-111]": {"hops_in_a_repeat": 10, "repeat_A": {"[-111]": 4.54, "the normal to [-111]": 7.84}, "highest_hop": 4, "migration_barrier_eV": {"r²SCAN": 2.46, "PBEsol": 2.59, "RPBE": 2.24}}}], "result": {"in the perfect crystal": {"migration_barrier_eV": {"r²SCAN": 2.15, "PBEsol": 1.95, "RPBE": 1.8}}, "along [-111]": {"migration_barrier_eV": {"r²SCAN": 2.46, "PBEsol": 2.59, "RPBE": 2.24}}, "along the normal to [-111]": {"migration_barrier_eV": {"r²SCAN": 2.46, "PBEsol": 2.59, "RPBE": 2.24}}, "segregation_energy_eV_negative_if_bound": {"r²SCAN": -2.6, "PBEsol": -2.63, "RPBE": -2.48}, "easiest_top_over_the_lowest_state_in_the_perfect_crystal_eV": {"r²SCAN": -0.14, "PBEsol": -0.04, "RPBE": -0.24}, "easiest_direction_less_the_perfect_crystal_eV": {"r²SCAN": 0.31, "PBEsol": 0.64, "RPBE": 0.45}, "agreement": "The methods agree on the sign. In r²SCAN, PBEsol and RPBE the migration barrier is higher along the interface. They span 0.33 eV, or 52% of the largest.", "with_the_segregation_energy_counted": {"about": "That difference plus the segregation energy is the change in the activation energy of the flux that this defect carries, while it's dilute and in equilibrium with the perfect crystal. A strongly bound one soon fills its sites, and then gains less. Another defect may carry more.", "easiest_direction_less_the_perfect_crystal_eV": {"r²SCAN": -2.29, "PBEsol": -1.99, "RPBE": -2.04}, "agreement": "The methods agree on the sign. In r²SCAN, PBEsol and RPBE that flux has a lower activation energy along the interface. They span 0.30 eV, or 13% of the largest."}, "log10_rates": {"about": "The common logarithm of (kT/h) exp(−E/kT), per second, with that migration barrier as E. The prefactor is assumed, and entropies and correlation are left out, so it may be off by a few powers of ten. It's for a defect that is already there.", "at_100_C": {"easiest direction": {"r²SCAN": -20.3, "PBEsol": -22.1, "RPBE": -17.4, "spread": 4.7}, "perfect crystal": {"r²SCAN": -16.1, "PBEsol": -13.4, "RPBE": -11.4, "spread": 4.7}}, "at_400_C": {"easiest direction": {"r²SCAN": -5.3, "PBEsol": -6.2, "RPBE": -3.6, "spread": 2.6}, "perfect crystal": {"r²SCAN": -2.9, "PBEsol": -1.5, "RPBE": -0.3, "spread": 2.6}}}}, "structures": {"of": "B as an interstitial, at the interface, relaxed in r²SCAN", "cell_A": [[9.0347, 0.0, 0.0], [4.4959, 7.8367, 0.0], [1.022, 0.5919, 23.6454]], "interface_at_z_A": 11.82, "symbols": "Mo Si Si Mo Si Si Mo Si Si Mo Si Si Ti Ti Ti Ti Ti Ti Ti Ti Ti N N N N N N N N N Mo Si Si Mo Si Si Mo Si Si Mo Si Si Mo Si Si Mo Si Si Mo Si Si Mo Si Si Mo Si Si Mo Si Si Mo Si Si Mo Si Si Mo Si Si Mo Si Si Mo Si Si Mo Si Si Mo Si Si Mo Si Si Mo Si Si Mo Si Si N N N N N N N N N Ti Ti Ti Ti Ti Ti Ti Ti Ti N N N N N N N N N Ti Ti Ti Ti Ti Ti Ti Ti Ti N N N N N N N N N Mo Mo Si Si Si Si B", "lowest_form_A": [[4.51, 1.83, 22.25], [6.8, 3.04, 22.03], [4.54, 4.38, 22.4], [9.05, 1.76, 21.85], [11.23, 3.02, 22.0], [9.05, 4.55, 21.96], [6.72, 5.64, 22.26], [8.98, 6.95, 22.47], [6.93, 8.21, 21.96], [11.35, 5.63, 22.25], [13.53, 7.01, 22.03], [11.17, 8.22, 22.04], [7.48, 6.09, 19.26], [4.51, 0.9, 19.25], [5.97, 3.5, 19.18], [10.53, 6.09, 19.25], [7.52, 0.87, 19.2], [9.01, 3.48, 19.15], [4.49, 6.07, 19.18], [1.48, 0.88, 19.15], [2.99, 3.49, 19.2], [9.01, 5.1, 20.23], [10.59, 7.89, 20.31], [7.52, 2.63, 20.37], [12.02, 5.24, 20.22], [13.54, 7.84, 20.37], [10.52, 2.62, 20.31], [6.03, 5.24, 20.21], [7.39, 7.9, 20.23], [4.51, 2.61, 20.22], [9.13, 7.05, 0.82], [6.9, 0.53, 0.72], [4.6, 1.81, 0.78], [4.58, 7.05, 0.75], [2.34, 0.54, 0.77], [9.09, 1.8, 0.66], [6.86, 3.11, 0.75], [9.14, 4.41, 0.77], [6.82, 5.72, 0.86], [2.33, 3.11, 0.82], [4.62, 4.44, 0.82], [11.36, 5.74, 0.78], [10.23, 5.09, 3.05], [12.5, 6.41, 3.02], [10.22, 7.7, 3.05], [5.71, 5.08, 3.05], [7.99, 6.4, 3.05], [5.68, 7.7, 3.03], [7.98, 1.16, 3.03], [10.24, 2.47, 3.04], [7.96, 3.76, 3.03], [3.47, 1.16, 3.05], [5.74, 2.48, 3.02], [3.43, 3.76, 3.04], [2.31, 3.13, 5.32], [4.58, 4.44, 5.3], [11.33, 5.73, 5.3], [6.84, 3.12, 5.3], [9.1, 4.44, 5.3], [6.82, 5.73, 5.3], [4.56, 7.05, 5.3], [2.34, 0.53, 5.3], [9.08, 1.81, 5.31], [9.09, 7.05, 5.31], [6.86, 0.53, 5.3], [4.57, 1.82, 5.3], [3.44, 1.16, 7.58], [5.7, 2.48, 7.57], [3.41, 3.77, 7.58], [7.97, 1.18, 7.59], [10.21, 2.47, 7.62], [7.94, 3.78, 7.58], [5.68, 5.08, 7.53], [7.95, 6.4, 7.54], [5.67, 7.69, 7.56], [10.2, 5.1, 7.59], [12.47, 6.4, 7.58], [10.21, 7.71, 7.56], [9.06, 7.08, 9.8], [6.83, 0.54, 9.85], [4.57, 1.84, 9.82], [4.57, 6.97, 9.79], [2.33, 0.46, 9.8], [8.96, 1.77, 9.96], [6.76, 3.18, 9.79], [9.02, 4.52, 9.84], [6.79, 5.72, 9.75], [2.33, 3.14, 9.83], [4.56, 4.43, 9.77], [11.34, 5.73, 9.84], [4.54, 2.82, 12.96], [5.89, 5.17, 12.98], [7.56, 7.86, 12.98], [7.36, 2.71, 13.11], [9.17, 5.3, 13.05], [10.49, 7.7, 13.16], [10.76, 2.75, 13.11], [12.23, 5.16, 12.97], [13.54, 7.65, 13.12], [3.05, 1.73, 14.35], [4.54, 4.36, 14.46], [6.09, 7.0, 14.3], [6.03, 1.64, 14.23], [7.62, 4.43, 14.26], [9.0, 6.96, 14.44], [9.03, 1.76, 14.16], [10.53, 4.39, 14.36], [12.02, 7.0, 14.31], [4.54, 0.89, 15.51], [6.04, 3.49, 15.51], [7.51, 6.09, 15.54], [7.54, 0.88, 15.45], [9.04, 3.48, 15.47], [10.56, 6.09, 15.54], [1.5, 0.89, 15.46], [3.03, 3.48, 15.53], [4.53, 6.1, 15.52], [7.54, 7.83, 16.72], [4.52, 2.61, 16.74], [6.05, 5.25, 16.72], [10.5, 7.83, 16.74], [7.52, 2.6, 16.67], [9.02, 5.25, 16.74], [13.53, 7.84, 16.68], [10.55, 2.62, 16.68], [12.05, 5.22, 16.76], [9.02, 6.97, 17.99], [6.04, 1.74, 17.94], [7.53, 4.34, 17.93], [12.04, 6.99, 17.94], [9.02, 1.74, 17.93], [10.53, 4.35, 17.94], [6.0, 6.98, 17.93], [3.0, 1.75, 17.94], [4.51, 4.36, 17.96], [9.02, 3.3, 11.96], [1.33, 0.99, 11.94], [4.53, 6.14, 12.14], [9.8, 6.59, 12.01], [3.06, 3.52, 12.14], [6.06, 3.5, 12.14], [3.4, -0.04, 11.61]], "top_of_the_easiest_route_A": [[4.51, 1.83, 22.25], [6.8, 3.04, 22.03], [4.54, 4.38, 22.4], [9.05, 1.76, 21.85], [11.23, 3.02, 22.0], [9.05, 4.55, 21.96], [6.72, 5.64, 22.26], [8.98, 6.95, 22.47], [6.93, 8.21, 21.96], [11.35, 5.63, 22.25], [13.53, 7.01, 22.03], [11.17, 8.22, 22.04], [7.48, 6.09, 19.26], [4.51, 0.9, 19.25], [5.97, 3.5, 19.18], [10.53, 6.09, 19.25], [7.52, 0.87, 19.2], [9.01, 3.48, 19.15], [4.49, 6.07, 19.18], [1.48, 0.88, 19.15], [2.99, 3.49, 19.2], [9.01, 5.1, 20.23], [10.59, 7.89, 20.31], [7.52, 2.63, 20.37], [12.02, 5.24, 20.22], [13.54, 7.84, 20.37], [10.52, 2.62, 20.31], [6.03, 5.24, 20.21], [7.39, 7.9, 20.23], [4.51, 2.61, 20.22], [9.16, 7.03, 0.81], [6.93, 0.5, 0.7], [4.63, 1.78, 0.76], [4.61, 7.02, 0.74], [2.37, 0.51, 0.76], [9.11, 1.77, 0.65], [6.89, 3.08, 0.73], [9.16, 4.38, 0.76], [6.85, 5.69, 0.86], [2.35, 3.09, 0.81], [4.65, 4.41, 0.82], [11.39, 5.72, 0.76], [10.28, 5.04, 3.03], [12.55, 6.36, 3.0], [10.27, 7.65, 3.03], [5.76, 5.03, 3.03], [8.04, 6.35, 3.03], [5.74, 7.65, 3.01], [8.04, 1.12, 3.0], [10.29, 2.42, 3.02], [8.01, 3.71, 3.01], [3.52, 1.11, 3.03], [5.79, 2.43, 3.0], [3.48, 3.71, 3.03], [2.39, 3.05, 5.27], [4.65, 4.36, 5.28], [11.41, 5.66, 5.27], [6.91, 3.05, 5.27], [9.18, 4.36, 5.27], [6.89, 5.66, 5.27], [4.64, 6.98, 5.28], [2.4, 0.45, 5.27], [9.16, 1.74, 5.28], [9.16, 6.98, 5.27], [6.94, 0.46, 5.27], [4.64, 1.74, 5.28], [3.52, 1.08, 7.52], [5.8, 2.4, 7.53], [3.5, 3.68, 7.56], [8.07, 1.09, 7.56], [10.31, 2.38, 7.59], [8.04, 3.69, 7.55], [5.78, 4.99, 7.52], [8.03, 6.3, 7.5], [5.78, 7.6, 7.56], [10.3, 4.98, 7.5], [12.57, 6.3, 7.54], [10.31, 7.61, 7.49], [9.2, 6.93, 9.62], [6.96, 0.31, 9.77], [4.64, 1.61, 9.68], [4.69, 6.88, 9.79], [2.49, 0.3, 9.87], [9.2, 1.66, 9.88], [6.92, 3.03, 9.81], [9.18, 4.48, 9.75], [6.93, 5.61, 9.75], [2.42, 3.07, 9.82], [4.67, 4.35, 9.77], [11.42, 5.64, 9.78], [4.33, 2.78, 13.07], [5.87, 5.35, 13.16], [7.61, 7.83, 13.06], [7.54, 2.67, 13.26], [9.01, 5.37, 13.07], [10.34, 7.82, 13.14], [10.66, 2.77, 13.15], [12.2, 5.21, 12.96], [13.49, 7.72, 13.13], [2.99, 1.71, 14.31], [4.52, 4.41, 14.43], [6.06, 7.04, 14.32], [6.0, 1.73, 14.35], [7.45, 4.53, 14.1], [8.94, 7.03, 14.51], [9.09, 1.7, 14.23], [10.44, 4.46, 14.36], [11.9, 7.08, 14.21], [4.5, 0.94, 15.56], [6.0, 3.53, 15.51], [7.48, 6.09, 15.55], [7.51, 0.89, 15.47], [9.01, 3.53, 15.46], [10.52, 6.14, 15.53], [1.48, 0.91, 15.53], [2.98, 3.52, 15.52], [4.47, 6.12, 15.54], [7.49, 7.88, 16.75], [4.48, 2.64, 16.75], [6.03, 5.25, 16.73], [10.5, 7.84, 16.76], [7.5, 2.66, 16.66], [9.0, 5.27, 16.75], [13.48, 7.86, 16.7], [10.54, 2.64, 16.71], [12.0, 5.26, 16.76], [9.0, 6.99, 18.0], [6.02, 1.76, 17.94], [7.51, 4.36, 17.94], [12.02, 7.0, 17.96], [9.0, 1.75, 17.93], [10.51, 4.37, 17.94], [5.98, 6.99, 17.94], [2.99, 1.76, 17.96], [4.49, 4.37, 17.97], [9.06, 3.28, 11.81], [1.4, 0.94, 12.0], [4.59, 6.15, 12.18], [9.07, 6.96, 12.08], [2.91, 3.62, 12.16], [5.17, 2.12, 11.72], [7.09, 2.59, 11.93]]}, "notes_on_the_results": {"doubts": ["For B as an interstitial, at the interface: its lowest form also has Si of the clean cell over 0.7 Å from any site, as when the guest pushes an atom aside or takes its place, or the other material flexes. The relaxed hops of its routes don't pass that form, so its barriers assume equilibrium between the forms, and leaving it may take more."]}, "run_times": ["search for forms and paths on the learned potential PET-MAD (142 atoms): 3,882 s on 16 vCPUs (AMD EPYC).", "r²SCAN relaxations of forms, paths and saddles in the DFT code, 12 runs (142 atoms): 12 to 146 s each on one H100.", "force constants on the learned potential PET-MAD, from which DFT's optimiser starts, 8 runs (142 atoms): 32 to 267 s each on 8 vCPUs (AMD EPYC, Intel Xeon).", "search for forms and paths on the learned potential PET-MAD, 15 runs (82 to 142 atoms): 2 to 1,363 s each on 8 vCPUs (AMD EPYC, Intel Xeon).", "r²SCAN single point, with a search for lower electronic states, in the DFT code, 13 runs (142 to 433 atoms): 37 to 69 s each on one H100.", "PBEsol stresses of the perfect crystal, for its lattice, in the DFT code (3 atoms): 20 s on 16 vCPUs (AMD EPYC).", "PBEsol single point, with a search for lower electronic states, in the DFT code, 4 runs (142 to 433 atoms): 22 to 35 s each on one H100.", "RPBE stresses of the perfect crystal, for its lattice, in the DFT code (3 atoms): 19 s on 16 vCPUs (AMD EPYC).", "RPBE single point, with a search for lower electronic states, in the DFT code, 4 runs (142 to 433 atoms): 20 to 50 s each on one H100.", "r²SCAN single point, with a search for lower electronic states, in the DFT code (141 atoms): 39 s on one H200.", "PBEsol single point, with a search for lower electronic states, in the DFT code (141 atoms): 22 s on one H200.", "RPBE single point, with a search for lower electronic states, in the DFT code (141 atoms): 22 s on one H200.", "r²SCAN relaxations of forms, paths and saddles in the DFT code, 3 runs (82 atoms): 213 to 422 s each on 8 vCPUs (AMD EPYC 9755).", "r²SCAN single point, with a search for lower electronic states, in the DFT code, 6 runs (81 to 82 atoms): 230 to 866 s each on 8 vCPUs (AMD EPYC, AMD EPYC 9755, Intel Xeon).", "PBEsol single point, with a search for lower electronic states, in the DFT code, 5 runs (81 to 82 atoms): 78 to 188 s each on 8 vCPUs (AMD EPYC, AMD EPYC 9755).", "RPBE single point, with a search for lower electronic states, in the DFT code, 5 runs (81 to 82 atoms): 99 to 228 s each on 8 vCPUs (AMD EPYC, AMD EPYC 9755).", "r²SCAN relaxation (82 atoms): 219 s on 8 vCPUs (Intel Xeon).", "rev-vdW-DF2 stresses of the perfect crystal, for its lattice, in the DFT code (3 atoms): 36 s on 16 vCPUs (Intel Xeon).", "rev-vdW-DF2 single point, with a search for lower electronic states, in the DFT code, 2 runs (81 to 82 atoms): 112 to 179 s each on 8 vCPUs (AMD EPYC, Intel Xeon).", "r²SCAN relaxation (433 atoms): 22 s on one H100.", "rev-vdW-DF2 single point, with a search for lower electronic states, in the DFT code, 2 runs (432 to 433 atoms): 22 to 34 s each on one H100."]}